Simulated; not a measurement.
{"material": "Cmc2₁ Si₂N₂O(010) on I4/mmm Ba₂SnO₄(001)", "family": "junctions of semiconductors and insulators", "design": {"substrate": "Ba2SnO4", "film": "Si2N2O", "fit": 1}, "method": "One abrupt interface between two stoichiometric slabs in vacuum, at 0 K, with the film strained to the substrate. Indices are on the axes of each space group's standard setting. Each crystal was relaxed beforehand in r²SCAN+rVV10 in VASP. The learned potential PET-MAD ranked its faces and endings, and with D3 chose the arrangement, and but for magnetic metals and some other magnets set the film's thinning and inner displacements and each slab's far face, which DFT holds as they are. r²SCAN+rVV10 in our DFT code (PAW, 480 eV, dipole correction) relaxed up to 6 Å on each side of the interface, and the same atoms of each slab alone, for up to three pairs of endings. The values are those of the pair with the highest work of separation less the cost of its two cuts, which is the potential's less what the bare slabs gain in DFT. Band edges are those of the unstrained bulk crystals in HSE06, plus any spin–orbit shift from r²SCAN in VASP, lined up by the atoms' potentials in each slab's middle, and followed to the interface along any field there.", "check_against_measurements": {"summary": "The valence offsets were compared with published measurements on 103 pairs, whatever face was measured, and the conduction offsets on 40, many of them derived from measured gaps. They were 0.91 and 0.93 eV off (root mean square). Half of the valence offsets were within 0.38 eV, but 19 missed by over 1 eV, and the worst by 3.9 eV. Sorted afterwards, those with a face that is said to be made neutral by a partly filled plane, or with a warning of a field, did no better than predicting no change, and those with a gap of over 6 eV were about 1.2 eV off. The work and the dipole are unchecked. About a fifth of the library was added after this comparison: most of its magnets, ordered alloys and semimetals, every crystal of over 24 atoms, and those with Pr, Nd or a noble gas.", "properties": {"valence offset": {"bar": "missed, with a mean error in a change of 0.92 eV, against a bar of 0.35 and 1.76 for predicting no change", "least_change_taken_as_resolved": "0.95 eV"}, "conduction offset": {"bar": "missed, with a mean error in a change of 0.70 eV, against a bar of 0.35 and 1.42 for predicting no change", "least_change_taken_as_resolved": "0.95 eV"}}}, "known_limit": "Our DFT code often warns that a k-mesh, which is shifted off Γ, lacks the crystal's symmetry. For 107 bulk crystals with that warning, the HSE06 gaps were within 0.1 eV of VASP's. Its effect on the slabs is untested.", "warnings": ["Nothing tests how far the two crystals would react in time, or whether this interface could be grown. Other faces, endings or oxygen contents can give very different values."], "caution": "Some of these results are doubtful; see the notes after them.", "substrate": {"formula": "Ba2SnO4", "space_group": "I4/mmm", "lattice_lengths_A": [4.144, 4.144, 13.277], "face": "(001)", "cells_in_the_ending": 1, "outer_planes_before_relaxing": "BaO, SnO₂ at 2.1 Å", "on_the_relaxed_bare_face": "each element's outermost atom lies at a depth of 0.0 Å for O, 0.1 Å for Ba and 2.0 Å for Sn", "hse06_gap_eV": 4.42, "r2scan_rvv10_gap_without_spin_orbit_coupling_eV": 3.47, "spin_orbit_coupling_included": true, "bare_ionisation_energy_eV": 4.86, "bare_electron_affinity_eV": 0.44}, "film": {"formula": "Si2N2O", "space_group": "Cmc2_1", "lattice_lengths_A": [8.874, 5.489, 4.849], "face": "(010)", "cells_in_the_ending": 1, "outer_planes_before_relaxing": "Si₂N₂, O at 0.5 Å, O at 0.9 Å, Si₂N₂ at 1.3 Å", "on_the_relaxed_bare_face": "each element's outermost atom lies at a depth of 0.0 Å for N, 0.4 Å for O and 0.5 Å for Si", "note": "The lattice lengths are the unstrained crystal's, and the bare levels the strained film's.", "hse06_gap_eV": 6.65, "r2scan_rvv10_gap_without_spin_orbit_coupling_eV": 5.54, "spin_orbit_coupling_included": false, "bare_ionisation_energy_eV": 8.02, "bare_electron_affinity_eV": 1.37}, "fit": "2 cells of Si₂N₂O(010) on 5 of Ba₂SnO₄(001), with [001] along [2-10], in 85.9 Å² and 245 atoms; the film is strained by +4.4% and −4.5% in the plane and −0.5% along its normal", "values": {"valence_offset_eV": 0.67, "conduction_offset_eV": 2.9, "work_of_separation_J_per_m2": 1.64, "shortest_distance_across_A": 1.63, "interface_dipole_eV": 3.84, "alignment": "staggered (type II), with the lower conduction edge in Ba₂SnO₄ and the higher valence edge in Si₂N₂O"}, "standard_errors": {}, "definitions": {"valence_offset_eV": "The film's valence edge less the substrate's.", "conduction_offset_eV": "The film's conduction edge less the substrate's.", "work_of_separation_J_per_m2": "The energy to part the interface into two relaxed slabs, with the film still strained.", "shortest_distance_across_A": "The shortest distance between an atom of the substrate and one of the film.", "interface_dipole_eV": "How far joining raises the film's levels against the substrate's, from where a common vacuum level puts them."}, "search": ["the learned potential PET-MAD, with D3's dispersion, relaxed 32 placings of 2 pairs of endings, and has a work of separation of 1.76 J/m² for this one", "Ba₂SnO₄ ends, before relaxing and in one cell of its face, in BaO, SnO₂ at 2.1 Å", "Si₂N₂O ends, before relaxing and in one cell of its face, in Si₂N₂, O at 0.5 Å, O at 0.9 Å, Si₂N₂ at 1.3 Å"], "other_endings": ["in the same DFT with Si₂N₂O ending in O, Si₂N₂ at 0.4 Å, Si₂N₂ at 1.9 Å, O at 2.3 Å, which ranks 0.23 J/m² behind: valence offset +1.23 eV, conduction offset +3.46 eV, dipole +3.73 eV and work of separation 1.64 J/m², with a bare ionisation energy of 7.36 eV for Si₂N₂O and Si–O nearest across (its joined cell's furthest atom, of Ba, moved 2.61 Å; less sure, for a rearranged joined cell and the start of a reaction or of mixing)"], "bonding": "shortest distance across 1.63 Å (Si–O, the film's atom first); contacts within 1.17 times their covalent radii and 0.7 Å of both atoms' shortest: Si–O 3.5 per nm² at 1.63–1.70 Å, N–Ba 9.3 per nm² at 2.45–3.26 Å, O–Ba 2.3 per nm² at 2.83–2.89 Å", "structure": {"cell_A": [[4.144, 8.288, 0.0], [-8.288, 4.144, 0.0], [0.0, 0.0, 50.4]], "symbols": "O Ba Sn O O Ba O O Ba Sn O O Ba O O Ba Sn O O Ba O O Ba Sn O O Ba O O Ba Sn O O Ba O O Ba Sn O O Ba O O Ba Sn O O Ba O O Ba Sn O O Ba O O Ba Sn O O Ba O O Ba Sn O O Ba O O Ba Sn O O Ba O O Ba Sn O O Ba O O Ba Sn O O Ba O O Ba Sn O O Ba O O Ba Sn O O Ba O N N Si Si O O Si Si N N N N Si Si O O Si Si N N N N Si Si O O Si Si N N N N Si Si O O Si Si N N N N Si Si O O Si Si N N N N Si Si O O Si Si N N N N Si Si O O Si Si N N N N Si Si O O Si Si N N N N Si Si O O Si Si N N N N Si Si O O Si Si N N N N Si Si O O Si Si N N N N Si Si O O Si Si N N N N Si Si O O Si Si N N N N Si Si O O Si Si N N", "substrate_atoms": 105, "positions_from_the_learned_potential_A": [[-4.15, 4.15, 6.56], [-2.07, 6.22, 6.66], [-4.15, 4.14, 8.6], [-2.07, 4.14, 8.6], [-4.15, 6.22, 8.6], [-2.08, 6.22, 10.54], [-4.14, 4.15, 10.67], [-2.07, 6.22, 13.16], [-4.14, 4.14, 13.29], [-2.07, 6.22, 15.23], [-4.14, 6.22, 15.23], [-2.07, 4.14, 15.23], [-0.0, 8.29, 17.18], [-2.07, 6.22, 17.3], [-4.01, 4.12, 19.81], [-2.09, 6.2, 19.91], [-4.1, 4.16, 21.84], [-2.05, 4.13, 22.05], [-4.12, 6.19, 21.97], [-2.01, 6.38, 23.83], [-0.67, 8.18, 24.99], [-4.15, 8.29, 6.56], [-2.07, 10.36, 6.66], [-4.15, 8.29, 8.6], [-2.07, 8.29, 8.6], [-4.15, 10.36, 8.6], [-2.08, 10.36, 10.54], [-4.14, 8.29, 10.67], [-2.07, 10.36, 13.16], [-4.14, 8.29, 13.29], [-2.07, 10.36, 15.23], [-4.14, 10.36, 15.23], [-2.07, 8.29, 15.23], [-4.14, 4.14, 17.18], [-2.07, 10.36, 17.3], [-4.21, 8.18, 19.85], [-2.12, 10.4, 19.93], [-4.19, 8.31, 21.89], [-2.0, 8.3, 21.82], [-4.18, 10.36, 21.66], [-2.22, 10.43, 23.93], [-3.91, 4.38, 24.58], [-0.0, 0.0, 6.56], [-6.22, 6.22, 6.66], [4.14, 8.29, 8.6], [-6.22, 4.14, 8.6], [-0.0, 2.07, 8.6], [-6.22, 6.22, 10.54], [-0.0, 0.0, 10.67], [-6.22, 6.22, 13.16], [-8.29, 4.14, 13.29], [-6.22, 6.22, 15.23], [0.0, 2.07, 15.23], [-6.22, 4.14, 15.23], [-4.14, 8.29, 17.18], [-6.22, 6.22, 17.3], [-0.03, 0.02, 19.83], [-6.2, 6.21, 19.97], [0.02, 0.05, 21.9], [-6.12, 4.13, 21.84], [-0.02, 2.09, 21.67], [-5.87, 6.45, 24.45], [-4.13, 8.46, 23.86], [-0.0, 4.15, 6.56], [2.07, 6.22, 6.66], [-0.0, 4.14, 8.6], [2.07, 4.14, 8.6], [-0.0, 6.22, 8.6], [2.07, 6.22, 10.54], [-0.0, 4.15, 10.67], [2.07, 6.22, 13.16], [0.0, 4.14, 13.29], [2.07, 6.22, 15.23], [0.0, 6.22, 15.23], [-6.22, 8.29, 15.23], [4.14, 8.29, 17.18], [2.07, 6.22, 17.3], [-0.04, 4.27, 19.83], [2.09, 6.19, 19.95], [-0.01, 4.09, 21.87], [1.99, 4.09, 22.06], [0.08, 6.21, 22.1], [2.3, 6.36, 24.15], [-4.02, 12.25, 23.82], [-0.0, 8.29, 6.56], [-2.07, 2.07, 6.66], [-0.0, 8.29, 8.6], [2.07, 8.29, 8.6], [-4.15, 2.07, 8.6], [-2.08, 2.07, 10.54], [-0.0, 8.29, 10.67], [-2.07, 2.07, 13.16], [0.0, 8.29, 13.29], [-2.07, 2.07, 15.23], [-4.14, 2.07, 15.23], [2.07, 8.29, 15.23], [-0.0, 4.14, 17.18], [-2.07, 2.07, 17.3], [0.07, 8.26, 19.73], [-2.04, 2.07, 19.92], [0.01, 8.28, 21.72], [1.98, 8.31, 22.06], [-0.04, 10.35, 22.03], [-2.5, 1.95, 24.25], [-0.21, 3.02, 24.48], [-2.4, 8.78, 43.83], [2.35, 6.4, 43.84], [-3.46, 7.68, 43.35], [2.11, 4.9, 43.35], [-7.15, 3.71, 43.46], [0.17, 8.0, 42.9], [-1.2, 8.86, 42.67], [1.69, 7.42, 42.67], [-0.84, 10.53, 42.42], [2.81, 8.7, 42.43], [1.72, 6.67, 41.06], [-1.8, 8.44, 41.06], [0.64, 5.37, 40.89], [-2.2, 6.79, 40.89], [-2.98, 1.68, 40.59], [-4.01, 9.99, 40.21], [2.96, 6.79, 39.88], [-2.46, 9.5, 39.88], [3.36, 8.44, 39.71], [-1.38, 10.81, 39.71], [-2.41, 8.74, 38.34], [2.32, 6.37, 38.34], [-3.5, 7.44, 38.17], [1.94, 4.72, 38.17], [-7.11, 3.78, 37.86], [0.14, 7.92, 37.47], [-1.17, 8.86, 37.15], [1.68, 7.44, 37.15], [-0.79, 10.51, 36.99], [2.77, 8.74, 36.99], [1.73, 6.67, 35.61], [-1.82, 8.44, 35.61], [0.64, 5.37, 35.44], [-2.21, 6.79, 35.44], [-2.97, 1.71, 35.13], [-4.0, 10.0, 34.73], [2.97, 6.79, 34.42], [-2.46, 9.51, 34.42], [3.35, 8.44, 34.26], [-1.38, 10.81, 34.26], [-2.41, 8.74, 32.88], [2.32, 6.37, 32.88], [-3.5, 7.44, 32.71], [1.94, 4.72, 32.71], [-7.11, 3.78, 32.4], [0.14, 7.92, 32.0], [-1.17, 8.86, 31.69], [1.68, 7.44, 31.69], [-0.79, 10.51, 31.52], [2.77, 8.74, 31.53], [1.76, 6.65, 30.18], [-1.78, 8.42, 30.15], [0.63, 5.36, 29.98], [-2.22, 6.79, 29.98], [-3.0, 1.74, 29.71], [-3.9, 10.02, 29.47], [3.09, 6.73, 29.09], [-2.41, 9.48, 28.96], [3.13, 8.46, 28.68], [-1.41, 10.84, 28.85], [-2.4, 8.73, 27.41], [2.45, 6.36, 27.57], [-3.5, 7.44, 27.25], [1.91, 4.79, 27.28], [-7.09, 3.82, 26.93], [0.26, 8.18, 27.48], [-0.89, 8.86, 26.45], [1.83, 7.93, 27.28], [-0.75, 10.5, 26.15], [2.69, 8.66, 26.08], [-4.48, 4.64, 43.83], [0.28, 2.26, 43.84], [-5.54, 3.54, 43.35], [0.03, 0.75, 43.35], [-5.07, 7.86, 43.46], [-1.9, 3.85, 42.9], [-3.27, 4.72, 42.67], [-0.38, 3.27, 42.67], [-2.91, 6.38, 42.42], [0.74, 4.56, 42.43], [-0.35, 2.53, 41.06], [-3.88, 4.29, 41.06], [-1.44, 1.23, 40.89], [-4.27, 2.65, 40.89], [-0.91, 5.83, 40.59], [-6.08, 5.84, 40.21], [0.89, 2.65, 39.88], [-4.53, 5.36, 39.88], [1.29, 4.29, 39.71], [-3.45, 6.67, 39.71], [-4.49, 4.59, 38.34], [0.25, 2.22, 38.34], [-5.57, 3.3, 38.17], [-0.13, 0.57, 38.17], [-5.04, 7.92, 37.86], [-1.93, 3.78, 37.47], [-3.24, 4.72, 37.15], [-0.39, 3.3, 37.15], [-2.86, 6.37, 36.99], [0.7, 4.59, 36.99], [-0.34, 2.52, 35.61], [-3.9, 4.29, 35.61], [-1.43, 1.22, 35.44], [-4.28, 2.65, 35.44], [-0.9, 5.85, 35.13], [-6.07, 5.85, 34.73], [0.9, 2.65, 34.42], [-4.54, 5.37, 34.42], [1.28, 4.3, 34.26], [-3.45, 6.66, 34.26], [-4.49, 4.59, 32.88], [0.25, 2.22, 32.88], [-5.57, 3.3, 32.71], [-0.13, 0.57, 32.71], [-5.04, 7.92, 32.4], [-1.93, 3.78, 32.0], [-3.24, 4.72, 31.69], [-0.39, 3.3, 31.69], [-2.86, 6.37, 31.52], [0.7, 4.59, 31.53], [-0.33, 2.5, 30.12], [-3.92, 4.33, 30.15], [-1.47, 1.26, 29.99], [-4.31, 2.69, 29.99], [-0.9, 5.84, 29.7], [-6.13, 5.83, 29.19], [0.87, 2.67, 28.85], [-4.55, 5.38, 28.91], [1.27, 4.31, 28.82], [-3.49, 6.71, 28.84], [-4.49, 4.57, 27.4], [0.26, 2.32, 27.24], [-5.54, 3.25, 27.26], [-0.11, 0.66, 27.05], [-5.06, 7.97, 27.0], [-1.91, 3.89, 26.29], [-3.34, 4.76, 26.09], [-0.29, 3.59, 26.0], [-3.08, 6.4, 26.06], [0.84, 4.82, 26.03]], "relaxed_positions_A": [[-4.15, 4.15, 6.56], [-2.07, 6.22, 6.66], [-4.15, 4.14, 8.6], [-2.07, 4.14, 8.6], [-4.15, 6.22, 8.6], [-2.08, 6.22, 10.54], [-4.14, 4.15, 10.67], [-2.07, 6.22, 13.16], [-4.14, 4.14, 13.29], [-2.07, 6.22, 15.23], [-4.14, 6.22, 15.23], [-2.07, 4.14, 15.23], [0.0, 8.29, 17.18], [-2.07, 6.22, 17.3], [-4.03, 4.12, 19.84], [-2.09, 6.16, 19.94], [-4.11, 4.17, 21.9], [-2.07, 4.13, 22.02], [-4.11, 6.2, 21.94], [-1.98, 6.39, 23.77], [-0.59, 8.17, 24.9], [-4.15, 8.29, 6.56], [-2.07, 10.36, 6.66], [-4.15, 8.29, 8.6], [-2.07, 8.29, 8.6], [-4.15, 10.36, 8.6], [-2.08, 10.36, 10.54], [-4.14, 8.29, 10.67], [-2.07, 10.36, 13.16], [-4.14, 8.29, 13.29], [-2.07, 10.36, 15.23], [-4.14, 10.36, 15.23], [-2.07, 8.29, 15.23], [-4.14, 4.14, 17.18], [-2.07, 10.36, 17.3], [-4.22, 8.19, 19.83], [-2.11, 10.41, 19.95], [-4.19, 8.32, 21.88], [-2.01, 8.3, 21.79], [-4.19, 10.37, 21.66], [-2.27, 10.46, 23.94], [-3.93, 4.37, 24.42], [-0.0, 0.0, 6.56], [-6.22, 6.22, 6.66], [4.14, 8.29, 8.6], [-6.22, 4.14, 8.6], [-0.0, 2.07, 8.6], [-6.22, 6.22, 10.54], [-0.0, 0.0, 10.67], [-6.22, 6.22, 13.16], [-8.29, 4.14, 13.29], [-6.22, 6.22, 15.23], [0.0, 2.07, 15.23], [-6.22, 4.14, 15.23], [-4.14, 8.29, 17.18], [-6.22, 6.22, 17.3], [-0.02, 0.01, 19.8], [-6.2, 6.21, 19.99], [0.02, 0.05, 21.87], [-6.12, 4.13, 21.84], [-0.04, 2.07, 21.62], [-5.81, 6.52, 24.5], [-4.11, 8.48, 23.83], [-0.0, 4.15, 6.56], [2.07, 6.22, 6.66], [-0.0, 4.14, 8.6], [2.07, 4.14, 8.6], [-0.0, 6.22, 8.6], [2.07, 6.22, 10.54], [-0.0, 4.15, 10.67], [2.07, 6.22, 13.16], [0.0, 4.14, 13.29], [2.07, 6.22, 15.23], [0.0, 6.22, 15.23], [-6.22, 8.29, 15.23], [4.14, 8.29, 17.18], [2.07, 6.22, 17.3], [-0.05, 4.26, 19.87], [2.05, 6.17, 19.97], [-0.02, 4.04, 21.95], [1.99, 4.08, 22.06], [0.1, 6.21, 22.07], [2.27, 6.39, 24.11], [-4.04, 12.31, 23.79], [-0.0, 8.29, 6.56], [-2.07, 2.07, 6.66], [-0.0, 8.29, 8.6], [2.07, 8.29, 8.6], [-4.15, 2.07, 8.6], [-2.08, 2.07, 10.54], [-0.0, 8.29, 10.67], [-2.07, 2.07, 13.16], [0.0, 8.29, 13.29], [-2.07, 2.07, 15.23], [-4.14, 2.07, 15.23], [2.07, 8.29, 15.23], [0.0, 4.14, 17.18], [-2.07, 2.07, 17.3], [0.04, 8.27, 19.72], [-2.06, 2.1, 19.94], [-0.01, 8.29, 21.71], [1.96, 8.33, 22.0], [-0.06, 10.36, 22.02], [-2.5, 1.93, 24.18], [-0.23, 3.18, 24.25], [-2.39, 8.78, 43.73], [2.36, 6.4, 43.73], [-3.45, 7.68, 43.24], [2.12, 4.89, 43.25], [-7.13, 3.71, 43.36], [0.19, 7.99, 42.79], [-1.18, 8.86, 42.56], [1.71, 7.41, 42.57], [-0.82, 10.52, 42.32], [2.82, 8.7, 42.32], [1.73, 6.67, 40.96], [-1.79, 8.43, 40.95], [0.65, 5.37, 40.78], [-2.18, 6.79, 40.78], [-2.97, 1.68, 40.49], [-4.0, 9.98, 40.1], [2.98, 6.79, 39.78], [-2.45, 9.5, 39.78], [3.37, 8.43, 39.61], [-1.36, 10.81, 39.61], [-2.4, 8.74, 38.23], [2.33, 6.36, 38.23], [-3.49, 7.44, 38.07], [1.95, 4.72, 38.07], [-7.1, 3.77, 37.75], [0.15, 7.92, 37.36], [-1.16, 8.86, 37.04], [1.69, 7.44, 37.04], [-0.78, 10.51, 36.88], [2.78, 8.73, 36.88], [1.74, 6.66, 35.5], [-1.81, 8.44, 35.5], [0.66, 5.36, 35.34], [-2.19, 6.79, 35.34], [-2.95, 1.7, 35.02], [-3.99, 9.99, 34.63], [2.99, 6.79, 34.31], [-2.45, 9.51, 34.31], [3.37, 8.44, 34.15], [-1.36, 10.8, 34.15], [-2.4, 8.74, 32.77], [2.33, 6.36, 32.77], [-3.49, 7.44, 32.61], [1.95, 4.72, 32.61], [-7.1, 3.77, 32.29], [0.15, 7.92, 31.9], [-1.16, 8.86, 31.58], [1.69, 7.44, 31.58], [-0.78, 10.51, 31.42], [2.78, 8.73, 31.42], [1.76, 6.65, 30.07], [-1.76, 8.41, 30.04], [0.64, 5.36, 29.88], [-2.21, 6.78, 29.87], [-2.99, 1.74, 29.58], [-3.89, 10.01, 29.35], [3.1, 6.73, 28.99], [-2.4, 9.47, 28.85], [3.15, 8.47, 28.57], [-1.4, 10.84, 28.74], [-2.37, 8.72, 27.29], [2.48, 6.37, 27.46], [-3.49, 7.44, 27.14], [1.93, 4.8, 27.19], [-7.08, 3.8, 26.77], [0.29, 8.18, 27.41], [-0.84, 8.85, 26.36], [1.86, 7.95, 27.21], [-0.7, 10.49, 26.05], [2.69, 8.67, 25.98], [-4.46, 4.64, 43.73], [0.29, 2.26, 43.73], [-5.52, 3.53, 43.24], [0.05, 0.75, 43.25], [-5.06, 7.86, 43.36], [-1.88, 3.85, 42.79], [-3.26, 4.72, 42.56], [-0.37, 3.27, 42.57], [-2.9, 6.38, 42.32], [0.75, 4.55, 42.32], [-0.34, 2.53, 40.96], [-3.86, 4.29, 40.95], [-1.42, 1.22, 40.78], [-4.25, 2.64, 40.78], [-0.89, 5.82, 40.49], [-6.07, 5.84, 40.1], [0.91, 2.64, 39.78], [-4.52, 5.36, 39.78], [1.3, 4.29, 39.61], [-3.44, 6.66, 39.61], [-4.47, 4.59, 38.23], [0.26, 2.22, 38.23], [-5.56, 3.29, 38.07], [-0.12, 0.57, 38.07], [-5.03, 7.92, 37.75], [-1.92, 3.78, 37.36], [-3.23, 4.72, 37.04], [-0.38, 3.29, 37.04], [-2.85, 6.36, 36.88], [0.71, 4.59, 36.88], [-0.33, 2.52, 35.5], [-3.88, 4.29, 35.5], [-1.41, 1.22, 35.34], [-4.26, 2.64, 35.34], [-0.88, 5.85, 35.02], [-6.06, 5.85, 34.63], [0.91, 2.64, 34.31], [-4.52, 5.36, 34.31], [1.3, 4.29, 34.15], [-3.43, 6.66, 34.15], [-4.47, 4.59, 32.77], [0.26, 2.22, 32.77], [-5.56, 3.29, 32.61], [-0.12, 0.57, 32.61], [-5.03, 7.92, 32.29], [-1.92, 3.78, 31.9], [-3.23, 4.72, 31.58], [-0.38, 3.29, 31.58], [-2.85, 6.36, 31.42], [0.71, 4.59, 31.42], [-0.33, 2.51, 29.99], [-3.91, 4.32, 30.03], [-1.46, 1.26, 29.89], [-4.3, 2.68, 29.89], [-0.9, 5.83, 29.57], [-6.13, 5.82, 29.05], [0.88, 2.67, 28.73], [-4.55, 5.38, 28.81], [1.28, 4.31, 28.7], [-3.48, 6.7, 28.73], [-4.49, 4.57, 27.28], [0.29, 2.33, 27.07], [-5.52, 3.24, 27.16], [-0.09, 0.66, 26.92], [-5.05, 7.98, 26.88], [-1.91, 3.9, 26.13], [-3.36, 4.75, 25.97], [-0.28, 3.63, 25.85], [-3.12, 6.39, 25.94], [0.86, 4.83, 25.92]], "largest_force_eV_per_A": 0.057}, "notes_on_the_results": {"warnings": ["In the slab of Si₂N₂O, the elements' potentials have shifted from the bulk's by amounts that differ by 0.26 eV, and their mean places its edges.", "The joined cell has rearranged, moving an atom of Si in Si₂N₂O by 1.2 Å, and another search could end elsewhere.", "The crystals have begun to react or mix, and the values include that. These atoms have lost at least half of their shortest bonds to their own crystal, and are bonded to the other: 1 O of Ba₂SnO₄ (from Sn to Si)."]}, "run_times": ["structure search with the learned potential PET-MAD and D3 (245 atoms): 798 s on 16 vCPUs (Intel Xeon).", "r²SCAN+rVV10 potentials and edges of a bulk crystal in our DFT code, 2 runs (7 to 10 atoms): 5 to 12 s each on 16 vCPUs (AMD EPYC).", "HSE06 band edges of a bulk crystal in our DFT code, 2 runs (7 to 10 atoms): 7 to 8 s each on 16 vCPUs (AMD EPYC, Intel Xeon).", "r²SCAN+rVV10 relaxation of a slab in our DFT code, 5 runs (105 to 245 atoms): 54 to 1,675 s each on 16 vCPUs (AMD EPYC, Intel Xeon).", "r²SCAN+rVV10 single point of a slab in our DFT code, 5 runs (105 to 245 atoms): 19 to 356 s each on 16 vCPUs (AMD EPYC, Intel Xeon)."]}